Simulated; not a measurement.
{"formula": "RaZnCm2S5", "space_group": "I4/mcm", "property": "magnetic ordering temperature, exchange couplings and magnons", "method": {"name": "r²SCAN fit to collinear orders' energies, with a classical Monte Carlo", "program": "The DFT code and UppASD 6.0.2", "known_error": "Our tests had too few crystals with such spins to give its error."}, "notes": ["These values belong to the calculated collinear order, which may well not be the real one, and another order would have others.", "The couplings are from the energies of collinear orders, with the relaxed crystal held. 13 runs were made, in cells of up to 36 atoms. The k-meshes have 15 to 27 points.", "The Curie–Weiss temperature is much rougher than an ordering temperature, and can have the wrong sign where couplings compete.", "With the same couplings, quantum spins S would have mean-field and Curie–Weiss temperatures (S + 1)/S times as large as these classical ones.", "The remaining notes are on the crystal's structure and ground state.", "Nearly all the compounds of Cm and Ra from which the hull is built are copies of like elements' compounds, so a missing competing phase is likelier than usual.", "The gap in r²SCAN is typically 20 to 30% too narrow, by our tests.", "r²SCAN can choose the wrong magnetic order, or give one to a crystal that really has none."], "caution": "Some of these results are doubtful; see the notes after them.", "structure": {"cell": {"a": 7.856, "c": 13.684}, "sites": [["Ra", "4a", 0, 0, 0.25], ["Zn", "4b", 0, 0.5, 0.25], ["Cm", "8h", 0.1627, 0.6627, 0], ["S", "4c", 0, 0, 0], ["S", "16l", 0.1472, 0.6472, 0.3684]], "relaxed_in": "r²SCAN", "starting_structure": "a guess, made by putting other elements into another crystal's structure, with its cell estimated from like compounds, by learned potentials and a fit to DFT's volumes"}, "values": {"neel_temperature_K": null}, "ground_state": {"method": "r²SCAN", "program": "dft", "energy_above_hull_meV_per_atom": 24, "magnetic_order": "antiferromagnetic"}, "notes_on_the_results": {"notes": ["Because of the f moments of Cm, none of the figures below is given as a value.", "They are fitted to E = −Σ J e·e over pairs of unit vectors, so a positive J favours parallel spins. There are 6 couplings, out to 7.5 Å, which take in those of longer bonds. The fit misses the energies by 0.05 meV per spin, where those energies span 7.7 meV per spin. The spins are Cm 7.0 μB, by the orders' net moments. Spin–orbit coupling is left out, and the functional describes the f moments of Cm badly, so what follows may be far from the truth.", "The chief couplings in meV, each with the first atom's number of such neighbours and how their spins lie: Cm–Cm +1.57 (1 at 3.62 Å, parallel), −1.88 (4 at 4.16 Å, opposed), −0.69 (2 at 5.88 Å, parallel), −0.06 (2 at 7.11 Å, parallel), −0.04 (4 at 7.30 Å, opposed), −0.31 (1 at 7.49 Å, parallel).", "All of one atom's couplings add up to: Cm +7.48 meV. In such a sum each counts as positive where it favours this order. In the model, parallel spins lie 7.7 meV per spin above this order, with the structure held.", "In the model this order is stable against every small turn, so no spiral, canting or other order lies lower.", "In a classical Monte Carlo (UppASD) it orders at 13 K, against 29 K in mean field. In one direction its order has next to no stiffness, since its layers or chains are hardly coupled or since couplings cancel, and a lone layer or chain of such spins never quite orders. So the Monte Carlo's figure is only an estimate: the temperature at which the order spreads across the finite sample that was simulated, or across one of its layers. Whether and where the real crystal orders would depend on its anisotropy and on quantum fluctuations, which are left out. The Curie–Weiss temperature is −31 K for these classical spins.", "Magnons, by UppASD's linear spin-wave theory without anisotropy: their band is 2.9 meV wide, and long waves travel at 0.77 km/s in the fastest direction and 0.21 in the slowest."]}, "run_times": {"this_property": ["r²SCAN single point, 3 runs (18 atoms, 3×3×3 k-mesh, spin-polarised): 53 to 93 s each on 4 vCPUs (Intel Xeon), summing to 3.5 min.", "r²SCAN single point, 10 runs (36 atoms, spin-polarised): from 28 s to 2.6 min (both of those: 16 k-points) on 16 vCPUs (Intel Xeon), summing to 8.8 min.", "UppASD, classical Heisenberg Monte Carlo temperature scan with the model's ground state and spin waves (4 spins and 28 couplings per cell, supercells of some thousands of spins): 21 s on 16 vCPUs (AMD EPYC).", "Together these used 2.7 vCPU-hours."]}}